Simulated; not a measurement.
{"series": "The size of Zn on a site of Ga in crystals with a gap, at the charge 0", "what_changes": "the host", "about": "These values are gathered from the members' own records, and the series may have further members that aren't given here. A pair of members is compared in the methods that have both. The methods disagree on it if two put it in opposite orders, each by more than any stated margin, and it's otherwise too close to tell if one is within that margin. Signs are counted likewise. A percentage is null where the mean size is within the margin. Agreement between methods doesn't show that they're right.", "quantities": [{"quantity": "the relaxation volume, in Å³", "methods_and_checks": ["Plane-wave PAW DFT, from supercells' stresses, with each method on its own lattice. Against measurements, and as a share of their mean size, HSE06 missed the volumes of 12 dopants in Si, Ge, GaAs and diamond by 20% on average, the pressure shifts of 16 levels in Si, Ge, GaAs and InP by 19%, and the traceless dipoles of 6 defects in Si and diamond by 26%, with every clear sign right. Most of those levels' shifts are largely the band's own. No other host was checked, and so no oxide or nitride."], "members": [{"member": "crystalline InGaZnO4 with Ga and Zn ordered", "HSE06": 3.8, "DD-r²SCAN": 3.9, "HSEsol": 2.8}, {"member": "wurtzite GaN", "HSE06": 2.2, "DD-r²SCAN": 2.3, "r²SCAN": 1.2}, {"member": "β-Ga2O3", "HSE06": 3.7, "DD-r²SCAN": 3.7, "HSEsol": 3.2}], "agreement": {"margin": 0.7, "all methods": {"on_each_member's_sign": {"agree": 3, "disagree": 0}, "on_each_pair's_order": {"agree": 2, "disagree": 0, "too_close_to_tell": 1}}, "DD-r²SCAN against HSE06": {"on_each_member's_sign": {"agree": 3, "disagree": 0}, "on_each_pair's_order": {"agree": 2, "disagree": 0, "too_close_to_tell": 1}, "mean_difference": 0.0667, "mean_absolute_difference_as_percent_of_the_mean_size": 2.1, "mean_absolute_difference_in_changes_between_members_as_percent_of_their_mean_size": 6.3}, "HSEsol against HSE06": {"on_each_member's_sign": {"agree": 2, "disagree": 0}, "on_each_pair's_order": {"agree": 0, "disagree": 0, "too_close_to_tell": 1}, "mean_difference": -0.75, "mean_absolute_difference_as_percent_of_the_mean_size": 20.0, "mean_absolute_difference_in_changes_between_members_as_percent_of_their_mean_size": null}}}]}